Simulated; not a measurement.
{"property": "nucleation of a metal on a surface: a small cluster, flat against heaped", "metal": "Nb", "atoms": 6, "substrate": "Cu(100)", "series": ["Nb clusters on Cu(100), by the number of atoms", "Clusters of 6 atoms on Cu(100), by the metal", "Clusters of 6 Nb atoms, by the substrate"], "slab": "The slab was cut from the bulk crystal, and its lowest 32 atoms are held. Its cell has 80 atoms.", "method": "Plane-wave PAW DFT, with a dipole correction, a 3×3 k-mesh and 0.15 eV of Gaussian smearing, from which the energies are extrapolated to none. r²SCAN+rVV10 (cutoff 450 eV) chose the structures. RPBE (420 eV) and PBEsol (420 eV) relaxed those again wherever they give a value, with no wider search. Each of these has its own lattice constant. In the DFT code each final energy had a search for lower electronic states with collinear spins, which doesn't try every magnetic order. There is no spin–orbit, zero-point or thermal term, and no vibrations were calculated. The free atom is in each method's lowest state, which needn't be the real atom's.", "search": "The learned potentials PET-MAD-S v1.6.0 and PET-OMat-S v1.0.0 (with D3) relaxed 220 random, grown and altered starts, and any that split or came within 4.3 Å of its periodic image was dropped. r²SCAN+rVV10 at 450 eV on a 2×2 k-mesh shifted off Γ began to relax 12 of their low structures, and went on with 5, of which 2 had the full settings. A potential also chose some of the relaxations' steps, but every structure here ends on DFT's own forces (at most 0.06 eV/Å, or 0.08 in the other relaxed methods).", "definitions": "A cluster is heaped if an atom sits on top of others, or stands over 1.2 Å above one and clearly further from the slab, so an upright one counts. Any other is called flat, and can be tilted, puckered or even three-dimensional. Either may be a saddle. One under which a bond of the slab has parted counts apart, as reacted. Reactions, alloying and defects weren't searched for. But for their difference, the energies are of the lower of flat and heaped, and a positive binding is a gain.", "known_errors": "This method missed our own marks against measurements. In r²SCAN+rVV10, dimers' binding on metals had a median error of 47% (0.09 eV; always guessing the measured median gives 34%), too strong in 6 of 14, with the right sign in 10 of 11 changes over 0.1 eV. Lone atoms' binding, nearly all on metals, had a median error of 26% (0.53 eV; always guessing the measured median gives 15%), too strong in 21 of 26, with the right sign in 48 of 62 changes over 0.1 eV. Whether the flat cluster of six is the lower gave the observed wetting in 50 of 59 pairs, and wrongly said 'wets' in 9 and 'does not wet' in 0, while guessing that metals alone are wetted gets 50. No nitride, silica or passivated face was among these. A search of twice the effort from another seed, on 25 random pairs of this sort, ended over 0.1 eV lower for 8 of 129 structures and as much higher for 1 (by at most 1.2 eV, or 11% of that one's binding against free atoms). It found 6 forms that the first hadn't, and missed 3. With a denser mesh (and a metal one layer thicker) or a wider sheet, the binding per atom of 12 clusters of four against free atoms moved by at most 0.09 eV (2%). Heaped less flat moved by at most 0.11 eV (10% of its mean size), but for one case whose new search missed the lowest heap, by 2.0 eV.", "doubts": ["Some of these results are doubtful; see the notes after them."], "energies_eV": {"heaped less flat, for the whole cluster (positive if flat is lower)": {"r²SCAN+rVV10": 1.14, "RPBE": 0.83, "PBEsol": 1.18}, "binding per atom, against lone adatoms": {"r²SCAN+rVV10": 1.81, "RPBE": 1.92, "PBEsol": 2.06}, "binding of the last atom, against a lone adatom": {"r²SCAN+rVV10": 2.62, "RPBE": 2.54, "PBEsol": 2.91}, "energy per atom over the bulk metal": {"r²SCAN+rVV10": 1.23, "RPBE": 1.24, "PBEsol": 1.24}, "binding per atom, against free atoms": {"r²SCAN+rVV10": 5.53, "RPBE": 5.15, "PBEsol": 6.46}, "binding against two clusters, of 4 and 2 atoms": {"r²SCAN+rVV10": 1.7, "RPBE": 1.55, "PBEsol": 1.76}, "binding against two clusters, of 3 and 3 atoms": {"r²SCAN+rVV10": 2.56, "RPBE": 2.35, "PBEsol": 2.68}}, "agreement_on_the_sign": {"heaped less flat, for the whole cluster (positive if flat is lower)": "all 3 methods agree", "binding per atom, against lone adatoms": "all 3 methods agree"}, "structures_in_r²SCAN+rVV10": {"surface_cell_ang": [[10.07, 0.0], [0.0, 10.07]], "flat": {"shape": "planar", "raised_atoms": 0, "distances_between_neighbours_ang": [2.32, 2.32, 2.49, 2.49, 2.56, 2.56, 2.64, 2.91, 2.91], "each_atom's_nearest_in_the_slab_ang": ["Cu 2.57, Cu 2.57, Cu 2.70, Cu 2.84", "Cu 2.68, Cu 2.70, Cu 2.81, Cu 2.98", "Cu 2.68, Cu 2.70, Cu 2.81, Cu 2.99", "Cu 2.57, Cu 2.76, Cu 2.77", "Cu 2.57, Cu 2.76, Cu 2.77", "Cu 2.57, Cu 2.58, Cu 2.70, Cu 2.84"], "heights_over_the_clean_slab's_highest_atom_but_H_ang": [1.93, 2.15, 2.15, 2.14, 2.14, 1.93], "largest_move_of_a_slab_atom_but_H_ang": 0.13, "bader_charge_e": 1.94, "atoms'_Hirshfeld_moments_muB": [0.0, 0.0, 0.0, 0.0, 0.0, 0.0], "moment_of_the_cell_muB": 0.0, "work_function_eV": 3.65, "binding_within_the_cluster_lifted_off_and_frozen_eV": 18.3, "binding_of_that_frozen_cluster_to_the_slab_eV": 14.9, "distance_to_its_periodic_image_ang": 5.1, "atoms_from_its_middle_ang": ["Nb 1.36 -2.78 -0.14", "Nb 1.29 -0.30 0.07", "Nb -1.29 0.30 0.07", "Nb -0.89 -2.23 0.07", "Nb 0.89 2.23 0.07", "Nb -1.36 2.78 -0.14"], "nearest_slab_atoms_ang": ["Cu -0.04 -3.82 -2.03", "Cu 0.03 -1.24 -2.12", "Cu -0.03 1.24 -2.12", "Cu 0.04 3.82 -2.03", "Cu 2.58 -3.87 -2.12", "Cu -2.58 3.88 -2.12", "Cu -2.61 1.31 -2.03", "Cu 2.61 -1.31 -2.03", "Cu 2.50 1.22 -1.95", "Cu -2.50 -1.22 -1.95", "Cu -2.51 -3.73 -1.99", "Cu 2.51 3.73 -1.99"]}, "heaped": {"shape": "three-dimensional", "raised_atoms": 1, "distances_between_neighbours_ang": [2.27, 2.45, 2.49, 2.54, 2.67, 2.71, 2.75, 2.86, 2.9, 2.95, 3.42], "each_atom's_nearest_in_the_slab_ang": ["Cu 2.49, Cu 2.62, Cu 2.76", "Cu 2.55, Cu 2.66", "Cu 2.68, Cu 2.69, Cu 2.74, Cu 2.80", "Cu 2.60, Cu 2.69, Cu 2.75, Cu 2.78", "Cu 2.64, Cu 2.66, Cu 2.70, Cu 2.78", "Cu 3.80"], "heights_over_the_clean_slab's_highest_atom_but_H_ang": [1.98, 2.11, 2.06, 2.04, 2.02, 3.83], "largest_move_of_a_slab_atom_but_H_ang": 0.14, "bader_charge_e": 1.89, "atoms'_Hirshfeld_moments_muB": [0.0, 0.0, 0.2, -0.1, 0.0, 0.0], "moment_of_the_cell_muB": 0.1, "work_function_eV": 3.49, "binding_within_the_cluster_lifted_off_and_frozen_eV": 18.99, "binding_of_that_frozen_cluster_to_the_slab_eV": 13.06, "distance_to_its_periodic_image_ang": 5.3, "atoms_from_its_middle_ang": ["Nb 0.67 2.89 -0.36", "Nb 1.58 0.81 -0.23", "Nb -1.32 0.72 -0.28", "Nb 0.92 -1.86 -0.30", "Nb -1.62 -1.97 -0.32", "Nb -0.24 -0.57 1.49"], "nearest_slab_atoms_ang": ["Cu -0.20 1.86 -2.45", "Cu 2.38 2.00 -2.34", "Cu -0.20 -0.64 -2.30", "Cu -0.26 4.38 -2.30", "Cu -2.79 -3.16 -2.37", "Cu 2.36 -0.62 -2.33", "Cu -2.78 -0.59 -2.27", "Cu -0.26 -3.25 -2.28", "Cu -2.71 1.90 -2.32", "Cu 2.28 -3.13 -2.32", "Cu 2.26 4.45 -2.25"]}}, "lone_adatom": {"binding_against_the_free_atom_eV": {"r²SCAN+rVV10": 3.72, "RPBE": 3.22, "PBEsol": 4.4}, "in_r²SCAN+rVV10": {"each_atom's_nearest_in_the_slab_ang": ["Cu 2.52, Cu 2.52, Cu 2.52, Cu 2.52"], "heights_over_the_clean_slab's_highest_atom_but_H_ang": [1.75], "largest_move_of_a_slab_atom_but_H_ang": 0.06, "bader_charge_e": 0.66, "atoms'_Hirshfeld_moments_muB": [2.4], "moment_of_the_cell_muB": 3.0, "work_function_eV": 3.89}}, "free_atom's_unpaired_electrons": {"r²SCAN+rVV10": 5.0, "RPBE": 5.0, "PBEsol": 5.0}, "bulk_metal_cohesive_energy_eV": {"r²SCAN+rVV10": 6.76, "RPBE": 6.39, "PBEsol": 7.7}, "clean_slab_in_r²SCAN+rVV10": {"work_function_eV": 4.6}, "other_runs": "Those of the lone adatom, the clean slab and the other references are in this pair's record of two atoms, and each smaller cluster's in its own.", "notes_on_the_results": {"doubts": ["The program questioned the state or energy of the free atom in PBEsol (fractionally_occupied_shell)."]}, "run_times": ["search for a cluster's structures on the learned potential PET-MAD-S v1.6.0 (86 atoms): 742 s on 8 vCPUs (AMD EPYC).", "search for a cluster's structures on the learned potential PET-OMat-S v1.0.0 (86 atoms): 329 s on 8 vCPUs (Intel Xeon).", "r²SCAN+rVV10 points of a first look at a cluster (first steps chosen on PET-MAD-S v1.6.0, corrected to them), in the DFT code, 6 runs (86 atoms): 19 to 21 s each on one H100.", "r²SCAN+rVV10 points of a first look at a cluster (first steps chosen on PET-OMat-S v1.0.0, corrected to them), in the DFT code, 6 runs (86 atoms): 17 to 22 s each on one H100.", "r²SCAN+rVV10 points that relax a cluster (first steps chosen on PET-OMat-S v1.0.0, corrected to them), in the DFT code, 3 runs (86 atoms): 21 to 36 s each on one H100.", "r²SCAN+rVV10 points that relax a cluster (first steps chosen on PET-MAD-S v1.6.0, corrected to them), in the DFT code (86 atoms): 24 s on one H100.", "r²SCAN+rVV10 points that relax a cluster, with the search for lower states (first steps chosen on PET-MAD-S v1.6.0, corrected to them), in the DFT code (86 atoms): 66 s on one H100.", "r²SCAN+rVV10 points that relax a cluster, with the search for lower states (first steps chosen on PET-OMat-S v1.0.0, corrected to them), in the DFT code (86 atoms): 75 s on one H100.", "RPBE points that relax a cluster, with the search for lower states (first steps chosen on PET-MAD-S v1.6.0, corrected to them), in the DFT code (86 atoms): 37 s on one H100.", "PBEsol points that relax a cluster, with the search for lower states (first steps chosen on PET-MAD-S v1.6.0, corrected to them), in the DFT code (86 atoms): 39 s on one H100.", "r²SCAN+rVV10 single points of a cluster lifted off its slab, with the search for lower states, in the DFT code, 2 runs (6 atoms): 14 to 18 s each on one H100.", "RPBE points that relax a cluster, with the search for lower states (first steps chosen on PET-OMat-S v1.0.0, corrected to them), in the DFT code (86 atoms): 61 s on one H100.", "PBEsol points that relax a cluster, with the search for lower states (first steps chosen on PET-OMat-S v1.0.0, corrected to them), in the DFT code (86 atoms): 37 s on one H100."]}